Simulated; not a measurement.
{"reaction": "Sn(CH3)4 + Br → Sn(CH2)(CH3)3 + HBr", "what": "Abstraction in the gas: Br takes H from C.", "about": "One reaction of two uncharged molecules in the gas. The first is a precursor for atomic layer or chemical vapour deposition, a fragment of one or the product of its earlier exchanges, and the other a co-reactant, etchant, by-product or radical that it may meet. Such reactions run where doses overlap, and are only analogues of those on a surface. The reaction was listed by rule, so the same pair may react faster in another way, and its molecules may never have been made. Each is taken as a monomer, though some, such as BH3 and many of Al's, dimerise. Formulas show which atoms are joined, and no multiple bonds.", "method": {"program": "PySCF 2.15.1, in Gaussian basis sets with density fitting. Elements beyond Kr have scalar-relativistic core potentials, and lighter ones no relativity.", "search": "The learned potential OrbMol-v2 searched each molecule's shapes, conformers and spins. It sought the path from random guesses with the bonds half made, and by drawing the free molecules together, and followed each saddle down on both sides. Isomers of one complex are taken to interconvert freely.", "structures": "The lowest few forms of each molecule and the lowest path's saddles were relaxed in ωB97X-D3(BJ), in def2-TZVP with def2-SVP on C and H. So were that path's intermediates, and the reactants' complex and the deepest one where the potential binds them by over 34 kJ/mol, in one whole spin. That functional also gave the harmonic vibrations (by finite differences), the dipoles, the Mayer bond orders and the Hirshfeld charges, whose free atoms are spherical, spin-restricted Hartree–Fock ones.", "energies": "Single points on those structures in def2-TZVPD, with no counterpoise correction. ωB97M-V is the main method, and each molecule has the spin that is lowest in it. Open shells are unrestricted, and so is a singlet saddle, pair's complex or molecule with a partly filled d shell, where ωB97X-D3(BJ) finds that lower. Those states were tested for stability only in that functional, from which the others start. The d⁰ molecules of Cr, Ru and Os were tested too, unless a doubt says otherwise, but are taken as open shells only where all four functionals prefer that by 8 kJ/mol or more, since exact exchange favours it. Other singlet molecules are restricted and untested. r²SCAN has no exact exchange, and usually puts barriers too low. Spin–orbit coupling is left out, but for the levels of free O, OH and halogen atoms, which are from separate first-order PBE0 runs in our DFT code.", "CCSD(T)": "On restricted Hartree–Fock orbitals with a frozen core, in def2-TZVPP, plus MP2's change on going to def2-QZVPP. It isn't extrapolated to a complete basis. Transition metals' outer s and p shells, and the d shells of Ga to Br and In to I, are correlated in these valence bases with no counterpoise correction, which overbinds their saddles and complexes (by up to 26 kJ/mol, or 39%, in a few tests in MP2).", "thermal_terms": "Ideal gases at 1 bar, of rigid rotors with unscaled harmonic vibrations, each in one conformer. The entropy of modes under about 100 cm⁻¹ is damped by Grimme's formula. All the methods share these terms."}, "known_errors": ["Against measurements on small molecules, ωB97M-V missed three of our five marks. Its reaction enthalpies are off by 7 kJ/mol on average (8%) in 27 cases with no transition metal, which passed, and by 20 (24%) in 14 with one, which missed. Its 16 rates of abstraction are off threefold on average, which passed. Its 12 other rates are off twentyfold, and their changes between like cases by 106%, which missed. The worst are its only two of transition metals: Ti(NMe2)4 with NH3 is ten million times too slow, for no known reason, and Fe(CO)4 with H2, which changes spin, 20,000 times too fast. Its 20 activation energies are off by 7 kJ/mol (42%), which missed. In that order CCSD(T), which lacks that Ti case, is off by 6%, 16%, elevenfold, eightfold and 21%. Four more cases have no calculated rate. Nearly all the rates are of silanes and germanes, and none is of Mo, W, Ru, Rh or Ir, nor of an exchange between centres, a silylation, an addition to an oxo or a transfer of O.", "In 47 random cases with a rate, most of them small, a separate search from other random starts gave one over ten times higher in 1 (2%), by 300,000 times, and over ten times lower in 2.", "DFT refines only the potential's lowest saddle for a stage, unless that fails. "], "molecules": {"Sn(CH3)4": {"spin": "singlet", "reacting_bonds": ["C–H 1.10 Å, order 0.95"], "charges_e": ["Sn +0.52", "C -0.26"], "dipole_D": 0.0, "symmetry_number": 12}, "Br": {"spin": "doublet", "dipole_D": 0.0, "symmetry_number": 1}, "Sn(CH2)(CH3)3": {"spin": "doublet", "charges_e": ["Sn +0.51"], "dipole_D": 0.2, "symmetry_number": 1}, "HBr": {"spin": "singlet", "reacting_bonds": ["Br–H 1.42 Å, order 0.99"], "charges_e": ["Br -0.10"], "dipole_D": 0.95, "symmetry_number": 1}}, "reaction_enthalpy_at_298_K_kJ_mol": {"ωB97M-V": 71.6, "PW6B95-D3(BJ)": 65.7, "PBE0-D3(BJ)": 58.8, "r²SCAN-D4": 45.0, "CCSD(T)": 62.2, "range": "26.6 kJ/mol, 44% of their mean size", "signs": "agree"}, "of_which_zero_point_kJ_mol": -20.3, "reaction_entropy_at_298_K_J_mol_K": 57.9, "ωB97M-V_reaction_free_energy_at_1_bar_kJ_mol": {"100 °C": 50.0, "200 °C": 44.1, "300 °C": 38.2, "400 °C": 32.3}, "paths": [{"whole_spin": "doublet", "tries": 160, "path": "The lowest found, which DFT didn't confirm whole, so it has no rate. A lower one may exist.", "stages": [{"no_saddle_in_DFT": "The potential has one between the reactants' complex and the products' complex. DFT converged no saddle from it.", "electronic_energy_of_the_potentials_saddle_over_the_free_reactants_kJ_mol": {"ωB97M-V": 48.4, "PW6B95-D3(BJ)": 32.0, "PBE0-D3(BJ)": 21.6, "r²SCAN-D4": 7.9, "range": "40.5 kJ/mol, 147% of their mean size", "signs": "agree"}}]}], "run_times": ["search over shapes, conformers and spins, with the learned potential OrbMol-v2, 3 runs (2 to 17 atoms): 14 to 54 s each on 4 vCPUs (AMD EPYC).", "ωB97X-D3(BJ) relaxations and vibrations, and single points in four functionals, in PySCF, 2 runs (16 to 17 atoms): 384 to 560 s each on 8 vCPUs (AMD EPYC).", "ωB97X-D3(BJ) relaxations and vibrations, and single points in four functionals, in PySCF, 2 runs (1 to 2 atoms): 7 to 10 s each on 4 vCPUs (AMD EPYC).", "search for a reaction's path, with the learned potential OrbMol-v2, 2 runs (18 atoms): 362 to 437 s each on 16 vCPUs (AMD EPYC).", "ωB97X-D3(BJ) saddle search and vibrations, and single points in four functionals, in PySCF (18 atoms): 13,110 s on 8 vCPUs (AMD EPYC).", "CCSD(T) in a triple-zeta basis, and MP2 in that and a quadruple-zeta one, in PySCF (17 atoms): 1,463 s on 16 vCPUs (AMD EPYC).", "CCSD(T) in a triple-zeta basis, and MP2 in that and a quadruple-zeta one, in PySCF, 2 runs (1 to 2 atoms): 5 to 6 s each on 4 vCPUs (AMD EPYC).", "CCSD(T) in a triple-zeta basis, and MP2 in that and a quadruple-zeta one, in PySCF (16 atoms): 10,534 s on 32 vCPUs (Intel Xeon)."]}